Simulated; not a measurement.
{"property": "cleavage with guests", "host": "Co", "host_structure": "hcp", "plane": "(0 0 0 1)", "guest": "P on Co sites", "coverage": "4.78 per nm², which is 1 in 4 of the plane's own cells", "series": ["The cleavage of hcp Co on (0 0 0 1), with guests on Co sites, 1 in 4 cells", "The cleavage of hcp Co on (0 0 0 1), with P on Co sites"], "definition": "The guests lie in an ordered sheet at the cut. The work of separation is the energy to part the crystal at a cut, per unit area, and so is the sum of the two new faces' energies. The rigid one moves the two sides apart with no atom relaxed, and the traction is its slope with the opening. The relaxed work's change for each guest is the guest's energy on the new face less that in the crystal, which is the segregation energy in Rice and Wang's theory of embrittlement. A negative one weakens the crystal. The number of guests is fixed, as in a fast fracture, and every cell is neutral. The relaxed work takes them from their lowest form in the crystal to their lowest on a face, and the rigid one parts the crystal as it has relaxed around them. The rigid values are those of one cut. The cut one layer further along, or one that leaves the guests on the other half, can be weaker. Other defects of the same atoms in the crystal, such as an interstitial guest beside a vacancy, weren't searched, and may be lower. The z axis is the plane's normal, so a slab's upper face is (0 0 0 1).", "method": "PBEsol in VASP 6.6.1 (a patched build), on 32 sites that are 15.9 Å thick, in a cell of 4.91 × 4.91 Å at 60°, with about 12.5 Å of vacuum once they're apart. The learned potential PET-OMat ranked the plane's cuts, of which PBEsol's lowest was taken, and searched the clean faces for a reconstruction in this cell. It then relaxed the guest from the faces' outermost Co sites, and from each sort of Co site in the crystal, in 22 relaxations. PBEsol relaxed the lowest forms, and every value and structure here is DFT's. In the crystal the plane's lattice and the cell's lean were held, and its height relaxed on the coarser mesh, so the traction at no opening isn't quite zero. The guest was given no moment of its own in its relaxations. Proposed forms in which a layer peels off, or a whole dense plane of a clean face slides onto other sites, were left out, since in a metastable crystal they begin another phase. The slab's middle, with 8 of its atoms, was held as in the crystal. The rest was relaxed on 36 k-points, and the energy is on 81 k-points, with Methfessel–Paxton smearing of 0.16 eV and, where its faces differ, a dipole correction. A relaxation had that only if the slab has a gap and its two vacuum levels differ by over 1 eV. The closed cell has the same points in the plane, and its cut was opened by lengthening its third vector, with fewer points along that as it opens, which can move the curve's tail by up to 3% of the work. All values are from plane waves to 600 eV and the PAW datasets Co_sv_GW and P_h. Stresses were corrected for the basis's Pulay stress. The runs had collinear spin, from a ferromagnetic start. r²SCAN, RPBE and r²SCAN+rVV10 repeated the key energies, and the traction at PBEsol's peak, as single points on its structures, strained to their own lattices, but for r²SCAN+rVV10, which is on r²SCAN's. The other functionals had the starting moments of PBEsol's magnetic states, and tried no others. Bader's charges are from critic2. Neighbours are listed out to 2.98 Å, or to 1.22 times the nearest one's distance if that is more, and gaps are those on the k-mesh. There is no spin–orbit coupling, zero-point motion or temperature.", "known_errors": "On the cases calculated so far, the main method missed its check against published measurements, most of them taken from abstracts or at second hand: against solutes' measured enthalpies of segregation to elements' surfaces, the sign was right in 63 of 69. The size was off by 85% (0.33 eV) at the median of 30, and typically 1.7 times the measured one, and the order was right in 87% of the pairs whose measurements differ by over 30%. In a few tests, a finer k-mesh, a thicker slab or single points in a second code, our DFT code, moved a guest's change in the relaxed work by about 0.01 eV, or under 1% of its cell's work. A harder search of 9 random cases moved none by over 0.01 eV. Those forms are included, but a face, or a guest on a site, may have a lower one too. The changes in the rigid work and the traction depend far more on the guest's form, and on how it lies to the cut: with N in AlN, two equally low forms give the first as 0.0 and −1.0 eV. r²SCAN overstates ferromagnetic metals' moments, so PBEsol is the main method here.", "change_in_the_relaxed_work_eV_per_guest": {"PBEsol": -0.95, "r2SCAN": -1.09, "RPBE": -0.99, "r2SCAN+rVV10": -1.09}, "agreement_on_that_change": "The methods agree on the sign. They span 0.14 eV, or 14% of their mean size.", "change_in_the_relaxed_work_percent": {"PBEsol": -14.3, "r2SCAN": -18.9, "RPBE": -19.0, "r2SCAN+rVV10": -16.4}, "change_in_the_rigid_work_eV_per_guest": {"PBEsol": -0.99, "r2SCAN": -1.27, "RPBE": -1.04, "r2SCAN+rVV10": -1.27}, "change_in_the_peak_traction_percent": {"PBEsol": -11.3, "r2SCAN": -20.9, "RPBE": -14.0, "r2SCAN+rVV10": -19.7}, "agreement_on_the_traction's_change": "The methods agree on the sign. They span 9.6 percentage points, or 58% of their mean size.", "relaxed_work_of_separation_J_per_m2": {"with_guests": {"PBEsol": 4.34, "r2SCAN": 3.55, "RPBE": 3.08, "r2SCAN+rVV10": 4.24}, "clean": {"PBEsol": 5.07, "r2SCAN": 4.38, "RPBE": 3.8, "r2SCAN+rVV10": 5.07}}, "peak_traction_GPa": {"with_guests": {"PBEsol": 32.2, "r2SCAN": 27.5, "RPBE": 24.9, "r2SCAN+rVV10": 29.6}, "clean": {"PBEsol": 36.3, "r2SCAN": 34.7, "RPBE": 28.9, "r2SCAN+rVV10": 36.9}}, "cut": {"bonds_broken_in_the_cell": "12 Co–Co of 2.44 Å", "outermost_atoms": "4 Co on both faces", "gap_between_its_atomic_planes_ang": 1.98}, "perfect_crystal_PBEsol": {"space_group": "P6_3/mmc (194)", "conventional_cell_to_which_the_indices_refer": {"a_ang": 2.457, "c_ang": 3.969, "gamma": 120.0}, "atoms": [{"element": "Co", "neighbours_ang": "6 Co at 2.439, 6 Co at 2.457", "bader_charge_e": 0.0, "moment_muB": 1.64}]}, "guest_in_the_crystal_PBEsol": {"distance_from_the_cut's_middle_ang": 0.99, "neighbours_ang": "6 Co at 2.427, 6 Co at 2.457", "bader_charge_e": -0.38, "moment_muB": -0.02, "expansion_along_the_normal_ang": -0.03, "starts_on_the_coarser_mesh": [{"start": "one of the search's", "ended": "as the one given"}], "structure": {"cell_ang": [[4.915, 0.0, 0.0], [2.457, 4.256, 0.0], [0.0, 0.0, 15.843]], "atoms_ang": ["Co -1.229 -0.702 0.984", "Co -1.229 0.709 2.963", "Co -1.229 -0.710 4.950", "Co -1.229 0.709 6.931", "Co -1.229 -0.710 8.913", "Co -1.229 0.709 10.899", "Co -1.229 -0.702 12.878", "Co -0.006 1.415 0.984", "Co 0.005 2.834 2.960", "Co 0.001 1.419 4.950", "Co 0.000 2.837 6.931", "Co 0.001 1.419 8.913", "Co 0.005 2.834 10.903", "Co -0.006 1.415 12.878", "Co -0.013 2.845 14.853", "Co 1.229 -0.709 1.002", "Co 1.229 0.715 2.960", "Co 1.229 -0.709 4.942", "Co 1.229 0.710 6.931", "Co 1.229 -0.709 8.920", "Co 1.229 0.715 10.903", "Co 1.229 -0.709 12.860", "Co 1.229 0.694 14.853", "Co 2.463 1.415 0.984", "Co 2.452 2.834 2.960", "Co 2.456 1.419 4.950", "Co 2.457 2.837 6.931", "Co 2.456 1.419 8.913", "Co 2.452 2.834 10.903", "Co 2.463 1.415 12.878", "Co 2.471 2.845 14.853", "P -1.229 0.709 14.853"]}}, "guest_on_a_face_PBEsol": {"face": "upper", "height_over_the_host's_outermost_atom_ang": -0.05, "neighbours_ang": "3 Co at 2.368, 3 Co at 2.430, 3 Co at 2.486", "bader_charge_e": -0.46, "moment_muB": -0.02, "work_function_eV": {"upper_face": 4.75, "lower_face": 5.14}, "moment_muB_per_cell": 48.57, "starts_on_the_coarser_mesh": [{"start": "one of the search's", "ended": "as the one given"}], "structure": {"cell_ang": [[4.915, 0.0, 0.0], [2.457, 4.256, 0.0], [0.0, 0.0, 26.4]], "atoms_ang": ["Co -1.229 -0.710 6.295", "Co -1.229 0.709 8.222", "Co -1.229 -0.709 10.235", "Co -1.229 0.709 12.203", "Co -1.229 -0.709 14.188", "Co -1.229 0.709 16.169", "Co -1.234 -0.711 18.150", "Co 0.000 1.419 6.295", "Co -0.001 2.838 8.224", "Co -0.001 1.418 10.235", "Co 0.000 2.838 12.203", "Co 0.000 1.419 14.188", "Co 0.004 2.833 16.164", "Co 0.004 1.415 18.150", "Co -0.018 2.815 20.096", "Co 1.228 -0.709 6.296", "Co 1.228 0.709 8.224", "Co 1.228 -0.709 10.234", "Co 1.228 0.709 12.203", "Co 1.228 -0.709 14.188", "Co 1.230 0.715 16.164", "Co 1.228 -0.709 18.135", "Co 1.256 0.706 20.096", "Co 2.457 1.419 6.295", "Co 2.457 2.838 8.224", "Co 2.457 1.419 10.235", "Co 2.457 2.838 12.203", "Co 2.457 1.419 14.188", "Co 2.451 2.836 16.164", "Co 2.458 1.424 18.150", "Co 2.446 2.864 20.096", "P -1.229 0.709 20.044"]}}, "clean_slab_PBEsol": {"work_function_eV": 5.13, "moment_muB_per_cell": 51.3, "largest_move_from_the_crystal's_sites_ang": 0.04}, "rigid_opening_with_guests_PBEsol": {"columns": ["opening_ang", "energy_J_per_m2", "traction_GPa", "largest_moment_muB"], "rows": ["0 | 0.0 | 0.1 | 1.65", "0.25 | 0.398 | 26.8 | 1.69", "0.45 | 0.999 | 32.0 | 1.72", "0.5 | 1.161 | 32.2 | 1.73", "0.65 | 1.641 | 31.1 | 1.74", "0.9 | 2.361 | 25.9 | 1.75", "1.4 | 3.374 | 15.0 | 1.76", "2.2 | 4.106 | 4.82 | 1.76", "apart | 4.39 | – | 1.76"]}, "rigid_opening_clean_PBEsol": {"columns": ["opening_ang", "energy_J_per_m2", "traction_GPa", "largest_moment_muB"], "rows": ["0 | 0.0 | -0.28 | 1.64", "0.25 | 0.416 | 28.7 | 1.7", "0.45 | 1.076 | 35.7 | 1.74", "0.54 | 1.403 | 36.3 | 1.75", "0.65 | 1.801 | 35.6 | 1.76", "0.9 | 2.638 | 30.7 | 1.77", "1.4 | 3.866 | 18.5 | 1.77", "2.2 | 4.782 | 6.15 | 1.76", "apart | 5.146 | – | 1.75"]}, "run_times": ["PBEsol relaxation of the crystal, in VASP (2 atoms): 621 s on 16 vCPUs (AMD EPYC).", "a search of cuts and their faces on the learned potential PET-OMat (8 atoms): 59 s on 16 vCPUs (Intel Xeon).", "PBEsol relaxation of a slab, in VASP (8 atoms): 302 s on 16 vCPUs (AMD EPYC).", "PBEsol relaxation of a slab, from a shake, in VASP (8 atoms): 1,439 s on 16 vCPUs (AMD EPYC).", "a search of faces in a wider cell on the learned potential PET-OMat (32 atoms): 174 s on 16 vCPUs (AMD EPYC).", "PBEsol relaxation of a slab, in VASP, 2 runs (32 atoms): 1,550 to 4,025 s each on 32 vCPUs (AMD EPYC).", "PBEsol relaxation of a slab, from a shake, in VASP (32 atoms): 11,668 s on 32 vCPUs (AMD EPYC).", "a search of a guest's sites on the learned potential PET-OMat (32 atoms): 57 s on 16 vCPUs (AMD EPYC).", "PBEsol single point of the closed cell, in VASP, 3 runs (32 atoms): 987 to 1,475 s each on 32 vCPUs (AMD EPYC, Intel Xeon).", "PBEsol single point of a slab, in VASP, 4 runs (32 atoms): 1,635 to 3,771 s each on 32 vCPUs (AMD EPYC, Intel Xeon).", "PBEsol single point of a partly opened cut, in VASP, 14 runs (32 atoms): 1,065 to 2,306 s each on 32 vCPUs (AMD EPYC, Intel Xeon).", "r²SCAN relaxation of the crystal, in VASP (2 atoms): 538 s on 16 vCPUs (AMD EPYC).", "r²SCAN single point of the closed cell, in VASP, 2 runs (32 atoms): 1,432 to 1,877 s each on 32 vCPUs (AMD EPYC).", "r²SCAN single point of a slab, in VASP, 4 runs (32 atoms): 1,884 to 4,142 s each on 32 vCPUs (AMD EPYC, Intel Xeon).", "r²SCAN single point of a partly opened cut, in VASP, 2 runs (32 atoms): 2,807 to 2,935 s each on 32 vCPUs (AMD EPYC, Intel Xeon).", "RPBE relaxation of the crystal, in VASP (2 atoms): 219 s on 16 vCPUs (AMD EPYC).", "RPBE single point of the closed cell, in VASP, 2 runs (32 atoms): 1,320 to 1,675 s each on 32 vCPUs (AMD EPYC).", "RPBE single point of a slab, in VASP, 4 runs (32 atoms): 1,266 to 2,769 s each on 32 vCPUs (AMD EPYC, Intel Xeon).", "RPBE single point of a partly opened cut, in VASP, 2 runs (32 atoms): 1,412 to 2,141 s each on 32 vCPUs (AMD EPYC, Intel Xeon).", "r²SCAN+rVV10 single point of the closed cell, in VASP, 2 runs (32 atoms): 2,152 to 2,893 s each on 32 vCPUs (AMD EPYC, Intel Xeon).", "r²SCAN+rVV10 single point of a slab, in VASP, 4 runs (32 atoms): 2,270 to 4,964 s each on 32 vCPUs (AMD EPYC, Intel Xeon).", "r²SCAN+rVV10 single point of a partly opened cut, in VASP, 2 runs (32 atoms): 3,358 to 4,090 s each on 32 vCPUs (AMD EPYC).", "PBEsol relaxation of the crystal with its guest, in VASP (32 atoms): 2,319 s on 32 vCPUs (AMD EPYC)."]}